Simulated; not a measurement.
{"material": "amorphous Si₅₇Sc₂₃Y₂₀ oxynitride with 29% N", "family": "silicate, aluminate and oxynitride glasses", "design": {"Al": 0, "Mg": 0, "Sr": 0, "La": 0, "Y": 20, "Sc": 23, "Ta": 0, "Ti": 0, "nitrogen": 29}, "nominal_atomic_percent": {"Si": 22.27, "Sc": 8.99, "Y": 7.82, "O": 43.25, "N": 17.67}, "method": "One small cell of this glass, which a learned potential quenched from the melt. r²SCAN in the DFT code relaxed the atoms without spin, in a cell whose volume the potential had set, and HSE06 was run on the result. A gap lies between a cell's highest filled and lowest empty levels at Γ, so tail and defect states count. The formation energy is from the elements' crystals and O₂ and N₂ molecules, with no correction. The quench is many orders of magnitude faster than any real melt's, and the glass has no hydrogen or pores, so a deposited film may be denser or lighter. This composition may crystallise, unmix or lose nitrogen when it is really melted.", "check_against_measurements": "None of these values has been checked against measurements.", "atoms_in_the_cell": {"N": 14, "O": 34, "Sc": 8, "Si": 17, "Y": 6}, "shows_crystalline_order": false, "formation_energy_ev_per_atom": -2.736, "r2scan_gap_ev": 3.768, "hse06_gap_ev": 4.942, "relaxation": {"converged": true, "steps": 14, "energy_change_ev": -0.165, "largest_force_left_ev_per_angstrom": 0.033}, "structure_from_the_learned_potential": {"cubic_cell_side_angstrom": 9.989, "positions_angstrom": {"N": [[1.558, 2.213, 5.14], [5.662, 1.631, 0.613], [3.663, 6.433, 8.38], [2.389, 3.971, 7.285], [0.502, 0.695, 0.96], [7.955, 1.583, 2.548], [7.418, 3.876, 9.654], [4.355, 9.54, 7.93], [0.47, 7.218, 5.411], [4.047, 3.059, 5.3], [9.963, 2.434, 7.528], [3.099, 8.556, 0.281], [5.07, 7.664, 5.977], [5.108, 5.021, 6.964]], "O": [[2.936, 7.34, 4.523], [6.545, 8.359, 0.725], [1.454, 9.721, 3.766], [1.555, 8.86, 7.919], [4.191, 3.698, 9.209], [6.636, 2.161, 8.0], [8.421, 6.042, 3.892], [6.918, 5.599, 1.772], [1.29, 3.541, 9.762], [8.182, 1.114, 9.927], [4.863, 5.527, 4.255], [8.768, 2.495, 5.138], [8.556, 8.659, 8.682], [8.25, 6.349, 6.586], [9.869, 4.907, 7.991], [9.753, 0.271, 6.092], [3.126, 0.534, 2.028], [5.275, 7.891, 3.159], [2.508, 1.037, 8.95], [5.889, 3.281, 2.716], [7.939, 8.321, 4.618], [9.331, 4.63, 1.567], [8.33, 6.489, 9.815], [6.741, 3.944, 5.273], [1.88, 4.894, 4.693], [5.944, 0.401, 6.03], [1.228, 6.642, 2.725], [2.844, 3.467, 1.945], [3.469, 9.881, 5.452], [8.791, 9.014, 1.995], [3.562, 5.88, 1.063], [6.288, 7.223, 8.367], [1.383, 6.472, 9.846], [5.568, 0.612, 3.158]], "Sc": [[4.827, 9.4, 1.534], [1.472, 9.11, 5.595], [1.372, 9.036, 1.979], [1.401, 5.01, 1.374], [2.182, 1.917, 0.786], [3.124, 1.253, 3.981], [4.642, 4.144, 1.268], [7.364, 7.498, 2.632]], "Si": [[8.02, 5.069, 0.665], [2.986, 6.883, 9.899], [8.856, 0.604, 1.456], [5.182, 4.326, 5.348], [3.744, 4.738, 8.038], [7.361, 7.809, 9.416], [4.77, 9.322, 6.323], [6.254, 1.764, 2.213], [2.927, 9.423, 8.759], [4.569, 7.123, 4.412], [5.106, 6.724, 7.411], [2.433, 3.593, 5.559], [0.098, 1.91, 5.906], [1.554, 6.455, 4.307], [8.747, 6.988, 5.18], [0.91, 3.678, 8.189], [6.957, 2.238, 9.613]], "Y": [[4.53, 1.821, 7.66], [7.624, 0.481, 4.708], [0.016, 7.006, 8.042], [7.974, 3.925, 3.436], [9.931, 0.475, 8.618], [7.87, 4.063, 7.258]]}}, "structure_relaxed_by_dft": {"cubic_cell_side_angstrom": 9.989, "positions_angstrom": {"N": [[1.551, 2.229, 5.147], [5.672, 1.599, 0.638], [3.657, 6.442, 8.385], [2.396, 3.935, 7.294], [0.467, 0.59, 1.019], [7.952, 1.764, 2.511], [7.445, 3.826, 9.659], [4.397, 9.599, 7.935], [0.468, 7.238, 5.414], [4.044, 3.07, 5.266], [9.972, 2.392, 7.541], [3.129, 8.566, 0.261], [5.053, 7.682, 5.976], [5.048, 5.02, 6.939]], "O": [[2.93, 7.37, 4.495], [6.554, 8.317, 0.685], [1.487, 9.79, 3.798], [1.593, 8.86, 7.899], [4.191, 3.735, 9.236], [6.591, 2.129, 8.01], [8.464, 6.047, 3.87], [6.952, 5.575, 1.77], [1.285, 3.499, 9.772], [8.174, 1.08, 9.944], [4.868, 5.556, 4.258], [8.755, 2.463, 5.155], [8.561, 8.606, 8.662], [8.287, 6.259, 6.575], [9.892, 4.869, 8.0], [9.794, 0.244, 6.061], [3.14, 0.521, 2.027], [5.278, 7.907, 3.154], [2.511, 1.033, 8.971], [5.816, 3.321, 2.723], [7.869, 8.252, 4.699], [9.362, 4.633, 1.542], [8.342, 6.441, 9.776], [6.735, 3.959, 5.283], [1.878, 4.919, 4.714], [5.995, 0.4, 5.965], [1.224, 6.653, 2.728], [2.803, 3.458, 1.935], [3.497, 9.905, 5.487], [8.495, 9.196, 2.248], [3.53, 5.885, 1.07], [6.293, 7.181, 8.334], [1.39, 6.491, 9.838], [5.592, 0.631, 3.13]], "Sc": [[4.913, 9.505, 1.423], [1.508, 9.097, 5.598], [1.559, 9.078, 2.004], [1.39, 5.031, 1.365], [2.139, 1.908, 0.794], [3.127, 1.247, 4.005], [4.583, 4.163, 1.273], [7.328, 7.484, 2.677]], "Si": [[8.037, 5.039, 0.652], [2.994, 6.902, 9.902], [8.805, 0.654, 1.51], [5.177, 4.34, 5.335], [3.726, 4.749, 8.045], [7.367, 7.748, 9.388], [4.827, 9.347, 6.328], [6.248, 1.833, 2.23], [2.948, 9.43, 8.749], [4.565, 7.147, 4.409], [5.085, 6.712, 7.391], [2.434, 3.601, 5.558], [0.09, 1.882, 5.909], [1.548, 6.468, 4.309], [8.742, 6.956, 5.188], [0.921, 3.638, 8.201], [6.945, 2.204, 9.609]], "Y": [[4.485, 1.888, 7.597], [7.663, 0.416, 4.583], [0.047, 6.965, 8.002], [7.953, 3.947, 3.431], [9.909, 0.431, 8.641], [7.903, 3.996, 7.268]]}}, "run_times": ["a learned potential's quench at 7 K/ps in LAMMPS, 4 melts to a run, 4 runs (399 to 402 atoms): 3,826 to 3,979 s each on 4 vCPUs (AMD EPYC).", "a learned potential's quench of 6 small cells in LAMMPS (79 atoms): 297 s on 4 vCPUs (AMD EPYC).", "r²SCAN relaxation, 6 runs (79 to 82 atoms): 45 to 120 s each on 16 vCPUs (Intel Xeon).", "r²SCAN single point, 6 runs (79 to 82 atoms): 9 to 14 s each on 16 vCPUs (AMD EPYC, Intel Xeon).", "HSE06 single point, 6 runs (79 to 82 atoms): 20 to 33 s each on 16 vCPUs (Intel Xeon)."]}